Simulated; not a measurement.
{"formula": "Y2ZnO4", "space_group": "C2/m", "property": "Bader charges", "method": {"name": "r²SCAN, with Bader's analysis of the density", "program": "our DFT code", "known_error": "In our tests on over 100 crystals, our DFT code's and VASP's mean charges of an element differed by 0.01 e in the median, and by about 0.3 e at most, in perchlorates, where our DFT code's match a calculation with all the electrons."}, "notes": ["Sites are numbered by element in the order of the structure's list, and are given only where an element's atoms differ by 0.05 e or more.", "A Bader charge is not an oxidation state: in a salt it's usually smaller, and in an alloy it also counts how the atoms share the space.", "Our own script averages the atoms' charges, and gives any maximum of the density on a bond between two like atoms of a non-metal or metalloid to those atoms.", "The remaining notes are on the crystal's structure and ground state.", "The gap in r²SCAN is typically 20 to 30% too narrow, by our tests."], "structure": {"cell": {"a": 13.357, "b": 3.541, "c": 9.724, "beta": 121.08}, "sites": [["Y", "4i", 0.1132, 0, 0.4517], ["Y", "4i", 0.3433, 0, 0.1874], ["Zn", "4i", 0.349, 0, 0.7898], ["O", "4i", 0.0809, 0, 0.6544], ["O", "4i", 0.2548, 0, 0.3677], ["O", "4i", 0.298, 0, 0.9326], ["O", "4i", 0.4546, 0, 0.7211]], "relaxed_in": "r²SCAN", "starting_structure": "a guess, made by putting other elements into another crystal's structure, and relaxing or resizing it with learned potentials"}, "values": {"mean_charges_e": {"Y": 2.22, "Zn": 1.21, "O": -1.41}, "charges_of_unlike_sites_e": {"O1": -1.43, "O2": -1.45, "O3": -1.38, "O4": -1.38}, "mean_basin_volumes_Å3": {"Y": 12.3, "Zn": 13.6, "O": 14.9}}, "ground_state": {"method": "r²SCAN", "program": "our DFT code", "energy_above_hull_meV_per_atom": 63, "magnetic_order": "none"}, "run_times": {"this_property": ["Our DFT code, r²SCAN single point with Bader charges (14 atoms, 225 k-points): 10 s on 16 vCPUs (AMD EPYC)."]}}